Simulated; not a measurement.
{"material": "P4/nmm BaZrN₂(001) on P-3m1 PtS₂(0001)", "family": "junctions of semiconductors and insulators", "design": {"substrate": "PtS2", "film": "BaZrN2", "fit": 1}, "method": "One abrupt interface between two stoichiometric slabs in vacuum, at 0 K, with the film strained to the substrate. Indices are on the axes of each space group's standard setting. Each crystal was relaxed beforehand in r²SCAN+rVV10 in VASP. The learned potential PET-MAD ranked its faces and endings, and with D3 chose the arrangement, and but for magnetic metals and some other magnets set the film's thinning and inner displacements and each slab's far face, which DFT holds as they are. r²SCAN+rVV10 in our DFT code (PAW, 480 eV, dipole correction) relaxed up to 6 Å on each side of the interface, and the same atoms of each slab alone, for up to three pairs of endings. The values are those of the pair with the highest work of separation less the cost of its two cuts, which is the potential's less what the bare slabs gain in DFT. Band edges are those of the unstrained bulk crystals in HSE06, plus any spin–orbit shift from r²SCAN in VASP, lined up by the atoms' potentials in each slab's middle, and followed to the interface along any field there.", "check_against_measurements": {"summary": "The valence offsets were compared with published measurements on 103 pairs, whatever face was measured, and the conduction offsets on 40, many of them derived from measured gaps. They were 0.91 and 0.93 eV off (root mean square). Half of the valence offsets were within 0.38 eV, but 19 missed by over 1 eV, and the worst by 3.9 eV. Sorted afterwards, those with a face that is said to be made neutral by a partly filled plane, or with a warning of a field, did no better than predicting no change, and those with a gap of over 6 eV were about 1.2 eV off. The work and the dipole are unchecked. About a fifth of the library was added after this comparison: most of its magnets, ordered alloys and semimetals, every crystal of over 24 atoms, and those with Pr, Nd or a noble gas.", "properties": {"valence offset": {"bar": "missed, with a mean error in a change of 0.92 eV, against a bar of 0.35 and 1.76 for predicting no change", "least_change_taken_as_resolved": "0.95 eV"}, "conduction offset": {"bar": "missed, with a mean error in a change of 0.70 eV, against a bar of 0.35 and 1.42 for predicting no change", "least_change_taken_as_resolved": "0.95 eV"}}}, "warnings": ["Nothing tests how far the two crystals would react in time, or whether this interface could be grown. Other faces, endings or oxygen contents can give very different values."], "caution": "Some of these results are doubtful; see the notes after them.", "substrate": {"formula": "PtS2", "space_group": "P-3m1", "lattice_lengths_A": [3.556, 3.556, 5.094], "face": "(0001)", "cells_in_the_ending": 1, "outer_planes_before_relaxing": "S, Pt at 1.2 Å, S at 2.5 Å", "on_the_relaxed_bare_face": "each element's outermost atom lies at a depth of 0.0 Å for S and 1.2 Å for Pt", "hse06_gap_eV": 1.2, "r2scan_rvv10_gap_without_spin_orbit_coupling_eV": 0.73, "spin_orbit_coupling_included": true, "bare_ionisation_energy_eV": 5.98, "bare_electron_affinity_eV": 4.78}, "film": {"formula": "BaZrN2", "space_group": "P4/nmm", "lattice_lengths_A": [4.163, 4.163, 8.362], "face": "(001)", "cells_in_the_ending": 1, "outer_planes_before_relaxing": "BaN, Zr at 2.2 Å, N₂ at 2.9 Å", "on_the_relaxed_bare_face": "each element's outermost atom lies at a depth of 0.0 Å for Ba, 0.2 Å for N and 2.2 Å for Zr", "note": "The lattice lengths are the unstrained crystal's, and the bare levels the strained film's.", "hse06_gap_eV": 1.98, "r2scan_rvv10_gap_without_spin_orbit_coupling_eV": 1.43, "spin_orbit_coupling_included": true, "bare_ionisation_energy_eV": 2.95, "bare_electron_affinity_eV": 0.97}, "fit": "3 cells of BaZrN₂(001) on 5 of PtS₂(0001), with [110] along [1-100], in 54.8 Å² and 147 atoms; the film is strained by +4.6% and +0.7% in the plane and −2.2% along its normal", "values": {"valence_offset_eV": 0.45, "conduction_offset_eV": 1.23, "work_of_separation_J_per_m2": 0.65, "shortest_distance_across_A": 3.32, "interface_dipole_eV": -2.57, "alignment": "staggered (type II), with the lower conduction edge in PtS₂ and the higher valence edge in BaZrN₂"}, "standard_errors": {"valence_offset_eV": 0.2, "conduction_offset_eV": 0.2, "interface_dipole_eV": 0.2}, "definitions": {"valence_offset_eV": "The film's valence edge less the substrate's.", "conduction_offset_eV": "The film's conduction edge less the substrate's.", "work_of_separation_J_per_m2": "The energy to part the interface into two relaxed slabs, with the film still strained.", "shortest_distance_across_A": "The shortest distance between an atom of the substrate and one of the film.", "interface_dipole_eV": "How far joining raises the film's levels against the substrate's, from where a common vacuum level puts them.", "standard_errors": "Rough allowances for tied endings, a field in a slab, charge in r²SCAN's bands or a semimetal's gap on the k-mesh. They aren't statistical, and leave out the method's own error."}, "search": ["the learned potential PET-MAD, with D3's dispersion, relaxed 32 placings, and has a work of separation of 1.08 J/m² for this one", "PtS₂ ends, before relaxing and in one cell of its face, in S, Pt at 1.2 Å, S at 2.5 Å", "BaZrN₂ ends, before relaxing and in one cell of its face, in BaN, Zr at 2.2 Å, N₂ at 2.9 Å"], "other_endings": [], "bonding": "shortest distance across 3.32 Å (Ba–S, the film's atom first); contacts within 1.17 times their covalent radii and 0.7 Å of both atoms' shortest: Ba–S 12.8 per nm² at 3.32–3.60 Å", "structure": {"cell_A": [[0.0, 6.159, 0.0], [-8.89, -3.08, 0.0], [0.0, 0.0, 61.44]], "symbols": "S Pt S S Pt S S Pt S S Pt S S Pt S S Pt S S Pt S S Pt S S Pt S S Pt S S Pt S S Pt S S Pt S S Pt S S Pt S S Pt S S Pt S S Pt S S Pt S S Pt S S Pt S S Pt S S Pt S S Pt S S Pt S Ba N Zr N N Zr N Ba Ba N Zr N N Zr N Ba Ba N Zr N N Zr N Ba Ba N Zr N N Zr N Ba Ba N Zr N N Zr N Ba Ba N Zr N N Zr N Ba Ba N Zr N N Zr N Ba Ba N Zr N N Zr N Ba Ba N Zr N N Zr N Ba", "substrate_atoms": 75, "positions_from_the_learned_potential_A": [[-5.34, 1.02, 6.7], [-7.12, -0.01, 7.94], [-7.12, 2.05, 9.15], [-5.33, 1.03, 11.79], [-7.11, 0.0, 13.01], [-7.11, 2.05, 14.24], [-5.33, 1.03, 16.88], [-7.11, 0.0, 18.1], [-7.11, 2.05, 19.33], [-5.33, 1.03, 21.97], [-7.11, 0.0, 23.2], [-7.11, 2.05, 24.42], [-5.33, 1.02, 27.14], [-7.11, -0.0, 28.37], [-7.11, 2.06, 29.6], [-1.78, 1.02, 6.7], [-3.56, -0.01, 7.94], [-3.56, 2.05, 9.15], [-1.78, 1.03, 11.79], [-3.56, 0.0, 13.01], [-3.56, 2.05, 14.24], [-1.78, 1.03, 16.88], [-3.56, 0.0, 18.1], [-3.56, 2.05, 19.33], [-1.78, 1.03, 21.97], [-3.56, 0.0, 23.2], [-3.56, 2.05, 24.42], [-1.77, 1.03, 27.14], [-3.55, -0.0, 28.37], [-3.52, 2.05, 29.6], [-3.56, 4.1, 6.7], [-5.34, 3.07, 7.94], [-5.34, -1.03, 9.15], [-3.56, 4.11, 11.79], [-5.33, 3.08, 13.01], [-5.33, -1.03, 14.24], [-3.56, 4.11, 16.88], [-5.33, 3.08, 18.1], [-5.33, -1.03, 19.33], [-3.56, 4.11, 21.97], [-5.33, 3.08, 23.2], [-5.33, -1.03, 24.42], [-3.56, 4.11, 27.14], [-5.33, 3.08, 28.37], [-5.33, -1.02, 29.6], [-7.12, -2.06, 6.7], [-0.0, 6.15, 7.94], [-0.0, 2.05, 9.15], [-7.11, -2.05, 11.79], [0.0, 0.0, 13.01], [-8.89, -1.03, 14.24], [-7.11, -2.05, 16.88], [0.0, 0.0, 18.1], [-8.89, -1.03, 19.33], [-7.11, -2.05, 21.97], [0.0, 0.0, 23.2], [-8.89, -1.03, 24.42], [-7.1, -2.06, 27.15], [-8.89, 3.08, 28.37], [-0.02, 2.05, 29.6], [-0.0, 4.1, 6.7], [-1.78, 3.07, 7.94], [-1.78, 5.13, 9.15], [-0.0, 4.11, 11.79], [-1.78, 3.08, 13.01], [-1.78, 5.13, 14.24], [-0.0, 4.11, 16.88], [-1.78, 3.08, 18.1], [-1.78, 5.13, 19.33], [-0.0, 4.11, 21.97], [-1.78, 3.08, 23.2], [-1.78, 5.13, 24.42], [-8.88, 1.03, 27.14], [-1.77, 3.08, 28.36], [-1.77, 5.12, 29.58], [-1.75, 3.62, 54.74], [-4.72, 3.61, 54.46], [-4.72, 3.61, 52.5], [-3.24, 2.07, 51.8], [-3.24, -1.01, 51.8], [-1.76, 3.62, 51.11], [-1.76, 3.62, 49.14], [-4.72, 3.62, 49.0], [-1.76, 3.62, 46.46], [-4.72, 3.62, 46.31], [-4.72, 3.62, 44.34], [-3.24, 2.08, 43.64], [-3.24, -1.0, 43.64], [-1.76, 3.62, 42.94], [-1.76, 3.62, 40.96], [-4.72, 3.62, 40.82], [-1.76, 3.62, 38.28], [-4.72, 3.62, 38.14], [-4.72, 3.62, 36.15], [-3.24, 2.07, 35.54], [-3.24, -1.01, 35.51], [-1.75, 3.59, 34.78], [-1.75, 3.43, 32.87], [-4.77, 3.46, 32.37], [-7.68, -2.54, 54.74], [-1.76, 0.53, 54.46], [-1.76, 0.53, 52.5], [-0.27, 5.15, 51.8], [-0.28, 2.07, 51.8], [-7.68, -2.54, 51.11], [-7.68, -2.54, 49.14], [-1.76, 0.54, 49.0], [-7.68, -2.54, 46.46], [-1.75, 0.54, 46.31], [-1.76, 0.54, 44.34], [-0.27, 5.16, 43.64], [-0.28, 2.08, 43.64], [-7.68, -2.54, 42.94], [-7.68, -2.54, 40.96], [-1.76, 0.54, 40.82], [-7.68, -2.54, 38.28], [-1.75, 0.54, 38.14], [-1.76, 0.53, 36.15], [-0.27, 5.15, 35.51], [-0.27, 2.07, 35.54], [-7.68, -2.53, 34.79], [-7.64, -2.43, 32.87], [-1.74, 0.74, 32.29], [-4.71, 0.54, 54.74], [-7.68, 0.53, 54.46], [-7.68, 0.53, 52.5], [-6.2, -1.01, 51.8], [-6.2, 2.07, 51.8], [-4.72, 0.54, 51.11], [-4.72, 0.54, 49.14], [-7.68, 0.54, 49.0], [-4.72, 0.54, 46.46], [-7.68, 0.54, 46.31], [-7.68, 0.54, 44.34], [-6.2, -1.0, 43.64], [-6.2, 2.08, 43.64], [-4.72, 0.54, 42.94], [-4.72, 0.54, 40.96], [-7.68, 0.54, 40.82], [-4.72, 0.54, 38.28], [-7.68, 0.54, 38.14], [-7.68, 0.54, 36.15], [-6.2, -1.0, 35.52], [-6.19, 2.08, 35.52], [-4.72, 0.55, 34.79], [-4.75, 0.65, 32.87], [-7.61, 0.38, 32.36]], "relaxed_positions_A": [[-5.34, 1.02, 6.7], [-7.12, -0.01, 7.94], [-7.12, 2.05, 9.15], [-5.33, 1.03, 11.79], [-7.11, 0.0, 13.01], [-7.11, 2.05, 14.24], [-5.33, 1.03, 16.88], [-7.11, 0.0, 18.1], [-7.11, 2.05, 19.33], [-5.33, 1.03, 21.97], [-7.11, 0.0, 23.2], [-7.11, 2.05, 24.42], [-5.34, 1.02, 27.12], [-7.11, -0.0, 28.35], [-7.12, 2.05, 29.59], [-1.78, 1.02, 6.7], [-3.56, -0.01, 7.94], [-3.56, 2.05, 9.15], [-1.78, 1.03, 11.79], [-3.56, 0.0, 13.01], [-3.56, 2.05, 14.24], [-1.78, 1.03, 16.88], [-3.56, 0.0, 18.1], [-3.56, 2.05, 19.33], [-1.78, 1.03, 21.97], [-3.56, 0.0, 23.2], [-3.56, 2.05, 24.42], [-1.77, 1.02, 27.11], [-3.55, -0.01, 28.34], [-3.52, 2.04, 29.59], [-3.56, 4.1, 6.7], [-5.34, 3.07, 7.94], [-5.34, -1.03, 9.15], [-3.56, 4.11, 11.79], [-5.33, 3.08, 13.01], [-5.33, -1.03, 14.24], [-3.56, 4.11, 16.88], [-5.33, 3.08, 18.1], [-5.33, -1.03, 19.33], [-3.56, 4.11, 21.97], [-5.33, 3.08, 23.2], [-5.33, -1.03, 24.42], [-3.56, 4.1, 27.11], [-5.33, 3.08, 28.35], [-5.33, -1.03, 29.59], [-7.12, -2.06, 6.7], [-0.0, 6.15, 7.94], [-0.0, 2.05, 9.15], [-7.11, -2.05, 11.79], [0.0, 0.0, 13.01], [-8.89, -1.03, 14.24], [-7.11, -2.05, 16.88], [0.0, 0.0, 18.1], [-8.89, -1.03, 19.33], [-7.11, -2.05, 21.97], [0.0, 0.0, 23.2], [-8.89, -1.03, 24.42], [-7.11, -2.06, 27.12], [-8.89, 3.07, 28.34], [-0.04, 2.04, 29.59], [-0.0, 4.1, 6.7], [-1.78, 3.07, 7.94], [-1.78, 5.13, 9.15], [0.0, 4.11, 11.79], [-1.78, 3.08, 13.01], [-1.78, 5.13, 14.24], [0.0, 4.11, 16.88], [-1.78, 3.08, 18.1], [-1.78, 5.13, 19.33], [0.0, 4.11, 21.97], [-1.78, 3.08, 23.2], [-1.78, 5.13, 24.42], [-8.88, 1.02, 27.11], [-1.78, 3.07, 28.32], [-1.78, 5.11, 29.58], [-1.75, 3.63, 54.72], [-4.72, 3.61, 54.44], [-4.72, 3.62, 52.47], [-3.24, 2.08, 51.78], [-3.24, -1.0, 51.78], [-1.76, 3.62, 51.09], [-1.76, 3.62, 49.12], [-4.72, 3.63, 48.97], [-1.76, 3.63, 46.44], [-4.72, 3.62, 46.29], [-4.72, 3.62, 44.31], [-3.24, 2.08, 43.62], [-3.24, -1.0, 43.62], [-1.76, 3.62, 42.92], [-1.76, 3.62, 40.94], [-4.72, 3.63, 40.8], [-1.76, 3.63, 38.26], [-4.72, 3.62, 38.12], [-4.72, 3.63, 36.13], [-3.24, 2.08, 35.49], [-3.24, -1.0, 35.45], [-1.75, 3.61, 34.75], [-1.76, 3.43, 32.81], [-4.75, 3.44, 32.41], [-7.68, -2.53, 54.72], [-1.76, 0.53, 54.44], [-1.76, 0.54, 52.47], [-0.27, 5.16, 51.78], [-0.27, 2.08, 51.78], [-7.68, -2.54, 51.09], [-7.68, -2.54, 49.12], [-1.76, 0.55, 48.97], [-7.68, -2.53, 46.44], [-1.75, 0.54, 46.29], [-1.76, 0.54, 44.31], [-0.27, 5.16, 43.62], [-0.28, 2.08, 43.62], [-7.68, -2.54, 42.92], [-7.68, -2.54, 40.94], [-1.76, 0.55, 40.8], [-7.68, -2.53, 38.26], [-1.75, 0.54, 38.12], [-1.75, 0.54, 36.13], [-0.27, 5.16, 35.45], [-0.27, 2.08, 35.49], [-7.68, -2.53, 34.76], [-7.66, -2.4, 32.81], [-1.75, 0.68, 32.41], [-4.71, 0.55, 54.72], [-7.68, 0.53, 54.44], [-7.68, 0.54, 52.47], [-6.2, -1.0, 51.78], [-6.2, 2.08, 51.78], [-4.72, 0.54, 51.09], [-4.72, 0.54, 49.12], [-7.68, 0.55, 48.97], [-4.72, 0.55, 46.44], [-7.68, 0.54, 46.29], [-7.68, 0.54, 44.31], [-6.2, -1.0, 43.62], [-6.2, 2.08, 43.62], [-4.72, 0.54, 42.92], [-4.72, 0.54, 40.94], [-7.68, 0.55, 40.8], [-4.72, 0.55, 38.26], [-7.68, 0.54, 38.12], [-7.68, 0.55, 36.13], [-6.2, -0.99, 35.48], [-6.2, 2.09, 35.48], [-4.72, 0.55, 34.76], [-4.74, 0.68, 32.82], [-7.65, 0.36, 32.41]], "largest_force_eV_per_A": 0.022}, "notes_on_the_results": {"warnings": ["In r²SCAN's narrower gaps the two crystals' bands overlap, so charge that passes between them may make the offsets too small."]}, "run_times": ["structure search with the learned potential PET-MAD and D3 (147 atoms): 336 s on 16 vCPUs (AMD EPYC).", "r²SCAN+rVV10 potentials and edges of a bulk crystal in our DFT code, 2 runs (3 to 8 atoms): 4 s each on 16 vCPUs (AMD EPYC).", "HSE06 band edges of a bulk crystal in our DFT code, 2 runs (3 to 8 atoms): 6 to 23 s each on 16 vCPUs (AMD EPYC, Intel Xeon).", "r²SCAN+rVV10 relaxation of a slab in our DFT code, 3 runs (72 to 147 atoms): 125 to 652 s each on 16 vCPUs (AMD EPYC, Intel Xeon).", "r²SCAN+rVV10 single point of a slab in our DFT code, 3 runs (72 to 147 atoms): 48 to 367 s each on 16 vCPUs (AMD EPYC)."]}